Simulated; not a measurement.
{"formula": "Ba3SrBiO6", "space_group": "R-3", "property": "infrared spectrum", "method": {"name": "r²SCAN, from the harmonic vibrations at Γ and the Born charges", "program": "dft", "known_error": "In our tests of r²SCAN on 200 measured infrared and Raman lines of 41 crystals, half of the frequencies were within 1.6% and nine in ten within 7%, soft ones worst, but no intensity was compared with a measurement."}, "notes": ["By symmetry, the optical modes are 10Ag + 10Eg, seen in Raman spectra alone; and 11Au + 11Eu, seen in infrared spectra alone.", "Only a few kinds of bond are examined in naming a mode's motion, so it may also stretch others.", "The lines are at their harmonic, transverse frequencies. Stability away from Γ wasn't calculated. Intensities are areas, averaged over directions and for a mole of the formula as it's written. A relative one has the largest as 100, and is null where symmetry forbids the line. Brackets give the direction of the field that is absorbed. Only the main shares of the kinetic energy are given.", "The values leave out spin–orbit coupling."], "caution": "Some of these results are doubtful; see the notes after them.", "values": {"infrared_active_lines": 22, "strongest_line_cm-1": 280, "its_intensity_km_per_mol": 1403, "total_intensity_km_per_mol": 8244, "highest_polar_longitudinal_frequency_cm-1": 497, "lines": [{"frequency_cm-1": 52, "symmetry": "Eu (⊥ c)", "relative_intensity": 2, "raman_active": false, "kinetic_energy": "Ba 46%, Bi 33%, O 17%"}, {"frequency_cm-1": 56, "symmetry": "Au (∥ c)", "relative_intensity": 0, "raman_active": false, "kinetic_energy": "Ba 52%, Bi 31%"}, {"frequency_cm-1": 68, "symmetry": "Eg", "relative_intensity": null, "raman_active": true, "kinetic_energy": "Ba 59%, Sr 31%"}, {"frequency_cm-1": 73, "symmetry": "Ag", "relative_intensity": null, "raman_active": true, "kinetic_energy": "Ba 99%"}, {"frequency_cm-1": 74, "symmetry": "Eu (⊥ c)", "relative_intensity": 4, "raman_active": false, "kinetic_energy": "Ba 79%"}, {"frequency_cm-1": 85, "symmetry": "Ag", "relative_intensity": null, "raman_active": true, "kinetic_energy": "Ba 94%"}, {"frequency_cm-1": 86, "symmetry": "Au (∥ c)", "relative_intensity": 4, "raman_active": false, "kinetic_energy": "Ba 51%, O 45%"}, {"frequency_cm-1": 90, "symmetry": "Eg", "relative_intensity": null, "raman_active": true, "kinetic_energy": "Ba 78%, Sr 18%"}, {"frequency_cm-1": 91, "symmetry": "Au (∥ c)", "relative_intensity": 0, "raman_active": false, "kinetic_energy": "Ba 84%"}, {"frequency_cm-1": 99, "symmetry": "Eg", "relative_intensity": null, "raman_active": true, "kinetic_energy": "Ba 83%"}, {"frequency_cm-1": 104, "symmetry": "Eu (⊥ c)", "relative_intensity": 30, "raman_active": false, "kinetic_energy": "O 30%, Bi 29%, Sr 25%"}, {"frequency_cm-1": 112, "symmetry": "Eu (⊥ c)", "relative_intensity": 44, "raman_active": false, "kinetic_energy": "Bi 34%, O 31%, Ba 30%"}, {"frequency_cm-1": 114, "symmetry": "Ag", "relative_intensity": null, "raman_active": true, "kinetic_energy": "Ba 86%"}, {"frequency_cm-1": 115, "symmetry": "Au (∥ c)", "relative_intensity": 10, "raman_active": false, "kinetic_energy": "O 42%, Bi 36%, Ba 23%"}, {"frequency_cm-1": 135, "symmetry": "Eu (⊥ c)", "relative_intensity": 8, "raman_active": false, "kinetic_energy": "Ba 46%, Sr 24%, Bi 18%"}, {"frequency_cm-1": 139, "symmetry": "Au (∥ c)", "relative_intensity": 4, "raman_active": false, "kinetic_energy": "Bi 48%, Ba 27%, O 24%"}, {"frequency_cm-1": 139, "symmetry": "Eg", "relative_intensity": null, "raman_active": true, "kinetic_energy": "Ba 71%, Sr 18%"}, {"frequency_cm-1": 144, "symmetry": "Ag", "relative_intensity": null, "raman_active": true, "kinetic_energy": "O 89%", "motion": "turns BiO₆ groups"}, {"frequency_cm-1": 163, "symmetry": "Eu (⊥ c)", "relative_intensity": 23, "raman_active": false, "kinetic_energy": "O 32%, Ba 26%, Bi 22%"}, {"frequency_cm-1": 170, "symmetry": "Ag", "relative_intensity": null, "raman_active": true, "kinetic_energy": "O 84%", "motion": "turns BiO₆ groups"}, {"frequency_cm-1": 195, "symmetry": "Ag", "relative_intensity": null, "raman_active": true, "kinetic_energy": "Sr 68%, O 23%"}, {"frequency_cm-1": 202, "symmetry": "Eg", "relative_intensity": null, "raman_active": true, "kinetic_energy": "O 92%", "motion": "turns BiO₆ groups"}, {"frequency_cm-1": 203, "symmetry": "Au (∥ c)", "relative_intensity": 48, "raman_active": false, "kinetic_energy": "O 81%"}, {"frequency_cm-1": 220, "symmetry": "Au (∥ c)", "relative_intensity": 42, "raman_active": false, "kinetic_energy": "O 49%, Sr 42%"}, {"frequency_cm-1": 221, "symmetry": "Eg", "relative_intensity": null, "raman_active": true, "kinetic_energy": "O 79%, Sr 19%", "motion": "turns BiO₆ groups"}, {"frequency_cm-1": 221, "symmetry": "Eu (⊥ c)", "relative_intensity": 48, "raman_active": false, "kinetic_energy": "O 90%", "motion": "bends BiO₆ groups"}, {"frequency_cm-1": 239, "symmetry": "Au (∥ c)", "relative_intensity": 88, "raman_active": false, "kinetic_energy": "O 60%, Bi 24%"}, {"frequency_cm-1": 263, "symmetry": "Eu (⊥ c)", "relative_intensity": 59, "raman_active": false, "kinetic_energy": "O 91%", "motion": "bends BiO₆ groups"}, {"frequency_cm-1": 265, "symmetry": "Eg", "relative_intensity": null, "raman_active": true, "kinetic_energy": "O 98%", "motion": "bends BiO₆ groups"}, {"frequency_cm-1": 280, "symmetry": "Eu (⊥ c)", "relative_intensity": 100, "raman_active": false, "kinetic_energy": "O 89%", "motion": "bends BiO₆ groups"}, {"frequency_cm-1": 280, "symmetry": "Au (∥ c)", "relative_intensity": 5, "raman_active": false, "kinetic_energy": "O 90%", "motion": "bends BiO₆ groups"}, {"frequency_cm-1": 294, "symmetry": "Ag", "relative_intensity": null, "raman_active": true, "kinetic_energy": "O 88%", "motion": "bends BiO₆ groups"}, {"frequency_cm-1": 325, "symmetry": "Eg", "relative_intensity": null, "raman_active": true, "kinetic_energy": "O 100%", "motion": "bends BiO₆ groups"}, {"frequency_cm-1": 349, "symmetry": "Eu (⊥ c)", "relative_intensity": 0, "raman_active": false, "kinetic_energy": "O 93%", "motion": "bends BiO₆ groups"}, {"frequency_cm-1": 376, "symmetry": "Au (∥ c)", "relative_intensity": 9, "raman_active": false, "kinetic_energy": "O 88%", "motion": "bends BiO₆ groups"}, {"frequency_cm-1": 382, "symmetry": "Ag", "relative_intensity": null, "raman_active": true, "kinetic_energy": "O 100%", "motion": "bends BiO₆ groups"}, {"frequency_cm-1": 393, "symmetry": "Eg", "relative_intensity": null, "raman_active": true, "kinetic_energy": "O 100%", "motion": "stretches Bi–O antisymmetrically"}, {"frequency_cm-1": 435, "symmetry": "Eu (⊥ c)", "relative_intensity": 49, "raman_active": false, "kinetic_energy": "O 94%", "motion": "stretches Bi–O antisymmetrically"}, {"frequency_cm-1": 450, "symmetry": "Au (∥ c)", "relative_intensity": 8, "raman_active": false, "kinetic_energy": "O 97%", "motion": "stretches Bi–O antisymmetrically"}, {"frequency_cm-1": 450, "symmetry": "Eg", "relative_intensity": null, "raman_active": true, "kinetic_energy": "O 99%", "motion": "stretches Bi–O antisymmetrically"}, {"frequency_cm-1": 477, "symmetry": "Ag", "relative_intensity": null, "raman_active": true, "kinetic_energy": "O 99%", "motion": "stretches Bi–O symmetrically"}, {"frequency_cm-1": 519, "symmetry": "Ag", "relative_intensity": null, "raman_active": true, "kinetic_energy": "O 100%", "motion": "stretches Bi–O symmetrically"}]}, "structure": {"cell": {"a": 10.605, "c": 12.554}, "sites": [["Ba", "18f", 0.0043, 0.3608, 0.2489], ["Sr", "6c", 0, 0, 0.2524], ["Bi", "3a", 0, 0, 0], ["Bi", "3b", 0, 0, 0.5], ["O", "18f", 0.0183, 0.1858, 0.3837], ["O", "18f", 0.0273, 0.8525, 0.899]], "relaxed_in": "r²SCAN", "starting_structure": "a guess, made by putting other elements into another crystal's structure, and relaxing or resizing it with learned potentials"}, "ground_state": {"method": "r²SCAN", "program": "dft", "energy_above_hull_meV_per_atom": 7, "magnetic_order": "none"}, "notes_on_the_results": {"notes": ["The second strongest line, at 239 cm⁻¹, is 88% as strong as the strongest, so a small error could make them change places.", "The Born charges, as means over directions and each element's atoms, are 2.71 for Ba, 2.35 for Sr, 4.28 for Bi and −2.46 for O. A line's dipole needn't follow from the mean Born charges, since their principal values run from 1.79 to 3.48 for Sr and from −4.05 to −1.90 for O.", "The remaining notes are on the crystal's structure and ground state.", "At its size, the gap in r²SCAN is typically 20 to 40% too narrow, by our tests, and can be under half the real one."]}, "run_times": {"this_property": ["r²SCAN DFPT Γ-point phonons, permittivity and Born charges with their ground state (22 atoms, 54 k-points, further k-points of its own for the field's response): 72 s on 16 vCPUs (Intel Xeon)."]}}